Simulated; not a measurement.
{"formula": "CuCoSiS4", "space_group": "Imma", "property": "effective masses", "method": {"name": "r²SCAN without spin–orbit coupling or phonons, as the bare bands' conductivity masses, averaged over each edge's carriers at 300 K", "program": "The DFT code and BoltzTraP2 26.3.1", "known_error": "We have no test on the edges of a gap that may lie between d levels, whose masses depend strongly on the functional."}, "notes": ["A carrier's mass is the harmonic mean over directions.", "The distance to the next band is the least at one k-point, among the states within 0.1 eV of the edge.", "Coordinates of k are in the reciprocal axes of the conventional cell.", "The remaining notes are on the crystal's structure and ground state.", "r²SCAN puts Cu's and Ag's filled d levels too high, so such a compound's gap is typically 0.6 to 1.1 eV too narrow, and can close."], "caution": "Some of these results are doubtful; see the notes after them.", "values": {"electron_mass_mₑ": 0.78, "electron_masses_by_direction_mₑ": {"along c": 0.69, "along b": 0.79, "along a": 0.87}, "electron_density_of_states_mass_mₑ": 2.0, "effective_density_of_conduction_states_at_300_K_per_cm3": 7e+19, "conduction_bottom_at": "near k = (0.45, 0.53, 0)", "distance_to_the_next_conduction_band_eV": 0.0, "hole_mass_mₑ": 0.91, "hole_masses_by_direction_mₑ": {"along b": 0.63, "along c": 0.81, "along a": 2.3}, "hole_density_of_states_mass_mₑ": 1.5, "effective_density_of_valence_states_at_300_K_per_cm3": 4.5e+19, "valence_top_at": "near k = (0.18, 0, 0)", "distance_to_the_next_valence_band_eV": 0.0}, "structure": {"cell": {"a": 6.801, "b": 6.753, "c": 9.481}, "sites": [["Cu", "4e", 0, 0.25, 0.6308], ["Co", "4c", 0.25, 0.25, 0.25], ["Si", "4a", 0, 0, 0], ["S", "8h", 0, 0.0261, 0.2392], ["S", "8i", 0.2664, 0.25, 0.489]], "relaxed_in": "r²SCAN", "starting_structure": "a guess, made by putting other elements into a known structure and scaling its cell"}, "ground_state": {"method": "r²SCAN", "program": "dft", "energy_above_hull_meV_per_atom": 0, "magnetic_order": "none"}, "notes_on_the_results": {"notes": ["HSE06 puts the conduction bottom at zone-boundary point k = (0, 0, 1), so the electrons' masses may differ from these.", "HSE06 puts the valence top at Γ, so the holes' masses may differ from these.", "The gap of these bands, 0.66 eV, is well under HSE06's with spin–orbit coupling, 1.43, but HSE06 can overstate the gaps of such compounds, so either may be the nearer."]}, "run_times": {"this_property": ["r²SCAN single point with band energies, 2 runs (14 atoms, 5×5×5 k-mesh): 13 s (bands at 2 k-points) and 18 s (bands at 46 k-points) on 4 vCPUs (AMD EPYC).", "r²SCAN single point with band energies, 5 runs (14 atoms, 5×5×5 k-mesh): from 12 s (bands at 222 k-points) to 20 s (bands at 272 k-points) on 16 vCPUs (AMD EPYC), summing to 78 s.", "BoltzTraP2, band interpolation and Boltzmann transport (14 atoms, 6 bands, 744 irreducible k-points): 29 s on 4 vCPUs (AMD EPYC).", "Together these used 25 vCPU-minutes."]}}